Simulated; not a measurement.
{"property": "nucleation of a metal on a surface: a small cluster, flat against heaped", "metal": "Au", "atoms": 3, "substrate": "β-Si₃N₄(10-10) with 4.5 NH₂ and 4.5 NH per nm²", "series": ["Au clusters on β-Si₃N₄(10-10) with 4.5 NH₂ and 4.5 NH per nm², by the number of atoms", "Clusters of 3 atoms on β-Si₃N₄(10-10) with 4.5 NH₂ and 4.5 NH per nm², by the metal", "Clusters of 3 Au atoms, by the substrate"], "slab": "The slab was cut from the bulk crystal, with six planes of Si. Its lowest layers are held at the bulk's places, and their cut bonds are capped with H. Its top was annealed with the learned potential PET-MAD-S 1.6, and r²SCAN+rVV10 then chose among several forms. Its cell has 120 atoms.", "method": "Plane-wave PAW DFT, with a dipole correction, a 2×2 k-mesh and 0.03 eV of Gaussian smearing, from which the energies are extrapolated to none. r²SCAN+rVV10 (cutoff 510 eV) chose the structures. PBEsol (510 eV) and rev-vdW-DF2 (510 eV) relaxed those again wherever they give a value, with no wider search. All are on r²SCAN+rVV10's lattice. In the DFT code each final energy had a search for lower electronic states with collinear spins, which doesn't try every magnetic order. There is no spin–orbit, zero-point or thermal term, and no vibrations were calculated. The free atom is in each method's lowest state, which needn't be the real atom's.", "search": "The learned potentials PET-MAD-S v1.6.0 and PET-OMat-S v1.0.0 (with D3) and a third one relaxed 370 random, grown and altered starts, and any that split or came within 4.3 Å of its periodic image was dropped. r²SCAN+rVV10 at 450 eV on a 1×1 k-mesh shifted off Γ began to relax 17 of their low structures, and went on with 6, of which 3 had the full settings. A potential also chose some of the relaxations' steps, but every structure here ends on DFT's own forces (at most 0.06 eV/Å, or 0.08 in the other relaxed methods).", "definitions": "A cluster is heaped if an atom sits on top of others, or stands over 1.2 Å above one and clearly further from the slab, so an upright one counts. Any other is called flat, and can be tilted, puckered or even three-dimensional. Either may be a saddle. One under which a bond of the slab has parted counts apart, as reacted. Reactions, alloying and defects weren't searched for. But for their difference, the energies are of the lower of flat and heaped, and a positive binding is a gain.", "known_errors": "This method missed our own marks against measurements. In r²SCAN+rVV10, dimers' binding on metals had a median error of 47% (0.09 eV; always guessing the measured median gives 34%), too strong in 6 of 14, with the right sign in 10 of 11 changes over 0.1 eV. Lone atoms' binding, nearly all on metals, had a median error of 26% (0.53 eV; always guessing the measured median gives 15%), too strong in 21 of 26, with the right sign in 48 of 62 changes over 0.1 eV. Whether the flat cluster of six is the lower gave the observed wetting in 50 of 59 pairs, and wrongly said 'wets' in 9 and 'does not wet' in 0, while guessing that metals alone are wetted gets 50. No nitride, silica or passivated face was among these. A search of twice the effort from another seed, on 25 random pairs of this sort, ended over 0.1 eV lower for 8 of 129 structures and as much higher for 1 (by at most 1.2 eV, or 11% of that one's binding against free atoms). It found 6 forms that the first hadn't, and missed 3. With a denser mesh (and a metal one layer thicker) or a wider sheet, the binding per atom of 12 clusters of four against free atoms moved by at most 0.09 eV (2%). Heaped less flat moved by at most 0.11 eV (10% of its mean size), but for one case whose new search missed the lowest heap, by 2.0 eV.", "doubts": ["Some of these results are doubtful; see the notes after them."], "energies_eV": {"heaped less flat, for the whole cluster (positive if flat is lower)": {"r²SCAN+rVV10": 0.77, "PBEsol": 0.66, "rev-vdW-DF2": 0.7}, "binding per atom, against lone adatoms": {"r²SCAN+rVV10": 1.14, "PBEsol": 1.22, "rev-vdW-DF2": 1.1}, "binding of the last atom, against a lone adatom": {"r²SCAN+rVV10": 0.8, "PBEsol": 0.82, "rev-vdW-DF2": 0.72}, "energy per atom over the bulk metal": {"r²SCAN+rVV10": 1.3, "PBEsol": 1.29, "rev-vdW-DF2": 1.11}, "binding per atom, against free atoms": {"r²SCAN+rVV10": 2.51, "PBEsol": 2.44, "rev-vdW-DF2": 2.26}}, "agreement_on_the_sign": {"heaped less flat, for the whole cluster (positive if flat is lower)": "all 3 methods agree", "binding per atom, against lone adatoms": "all 3 methods agree"}, "structures_in_r²SCAN+rVV10": {"surface_cell_ang": [[11.56, 0.0], [-1.57, 11.45]], "flat": {"shape": "planar", "raised_atoms": 0, "distances_between_neighbours_ang": [2.6, 2.7, 2.71], "each_atom's_nearest_in_the_slab_ang": ["N 2.21, H 2.48", "N 2.26", "H 2.48, H 2.76"], "heights_over_the_clean_slab's_highest_atom_but_H_ang": [0.52, 0.51, 1.01], "largest_move_of_a_slab_atom_but_H_ang": 0.52, "bader_charge_e": -0.33, "atoms'_Hirshfeld_moments_muB": [0.1, 0.2, 0.5], "moment_of_the_cell_muB": 1.0, "highest_filled_and_lowest_empty_level_on_the_mesh_from_the_vacuum_eV": [-4.31, -3.42], "binding_within_the_cluster_lifted_off_and_frozen_eV": 3.96, "binding_of_that_frozen_cluster_to_the_slab_eV": 3.59, "distance_to_its_periodic_image_ang": 9.0, "atoms_from_its_middle_ang": ["Au -1.44 -0.48 -0.16", "Au 0.26 1.49 -0.17", "Au 1.18 -1.01 0.33"], "nearest_slab_atoms_ang": ["N -2.96 -2.02 -0.62", "N 1.64 3.22 -0.64", "H 0.39 -0.64 -1.99", "H -1.66 1.15 -2.01", "H 2.51 2.84 -0.27", "H -2.61 -2.89 -0.22", "H -3.87 -1.76 -0.22", "H 3.27 0.67 -0.32", "H 1.37 4.06 -0.13", "H 2.30 -2.32 -1.95", "H -0.82 4.31 -0.31", "H -0.57 -3.45 -0.18", "N 0.84 2.37 -3.16", "Si -3.08 -2.14 -2.39", "N 0.33 -0.43 -2.99"]}, "heaped": {"shape": "planar", "raised_atoms": 1, "distances_between_neighbours_ang": [2.54, 2.55], "each_atom's_nearest_in_the_slab_ang": ["N 2.21, H 2.45, H 2.54", "H 2.76, H 2.99", "N 2.19, H 2.42"], "heights_over_the_clean_slab's_highest_atom_but_H_ang": [-0.2, 1.46, 0.75], "largest_move_of_a_slab_atom_but_H_ang": 0.19, "bader_charge_e": -0.36, "atoms'_Hirshfeld_moments_muB": [0.2, 0.3, 0.2], "moment_of_the_cell_muB": 1.0, "highest_filled_and_lowest_empty_level_on_the_mesh_from_the_vacuum_eV": [-3.92, -3.28], "binding_within_the_cluster_lifted_off_and_frozen_eV": 3.88, "binding_of_that_frozen_cluster_to_the_slab_eV": 2.89, "distance_to_its_periodic_image_ang": 7.9, "atoms_from_its_middle_ang": ["Au 0.82 -1.65 -0.87", "Au -0.64 -0.37 0.79", "Au -0.17 2.02 0.08"], "nearest_slab_atoms_ang": ["N 0.80 3.84 -0.64", "N 1.70 -1.95 -2.87", "H 2.15 1.48 -0.27", "H -0.67 -0.03 -1.95", "H 2.43 -2.63 -2.57", "H 0.12 4.57 -0.33", "H 1.67 3.92 -0.13", "H -1.20 -3.36 -0.16", "H -3.22 -1.55 -0.15", "N -0.57 0.04 -2.97", "H -2.59 1.65 -1.97", "H 0.89 -4.84 -0.26", "N -0.22 -3.99 -2.91", "N -0.08 2.84 -3.11", "N 3.04 1.77 -0.68", "Si 0.69 -2.95 -3.93", "Si 0.98 3.99 -2.40"]}}, "lone_adatom": {"binding_against_the_free_atom_eV": {"r²SCAN+rVV10": 1.38, "PBEsol": 1.22, "rev-vdW-DF2": 1.16}, "in_r²SCAN+rVV10": {"each_atom's_nearest_in_the_slab_ang": ["N 2.20"], "heights_over_the_clean_slab's_highest_atom_but_H_ang": [0.67], "largest_move_of_a_slab_atom_but_H_ang": 0.31, "bader_charge_e": -0.24, "atoms'_Hirshfeld_moments_muB": [0.7], "moment_of_the_cell_muB": 1.0, "highest_filled_and_lowest_empty_level_on_the_mesh_from_the_vacuum_eV": [-4.37, -2.77]}}, "free_atom's_unpaired_electrons": {"r²SCAN+rVV10": 1.0, "PBEsol": 1.0, "rev-vdW-DF2": 1.0, "HSE06+D3(BJ)": 1.0}, "bulk_metal_cohesive_energy_eV": {"r²SCAN+rVV10": 3.82, "PBEsol": 3.73, "rev-vdW-DF2": 3.37}, "clean_slab_in_r²SCAN+rVV10": {"band_edges_from_the_vacuum_on_a_2x2_mesh_through_Gamma_eV": [-4.8, -0.71]}, "other_runs": "Those of the lone adatom, the clean slab and the other references are in this pair's record of two atoms, and each smaller cluster's in its own.", "notes_on_the_results": {"doubts": ["Under the lone adatom, a slab atom over 4.5 Å away moved by 1.4 Å, so its energy may include a change of the surface itself.", "Under the flat cluster of 2, a slab atom over 4.5 Å away moved by 1.2 Å, so its energy may include a change of the surface itself.", "Under the heaped cluster of 2, a slab atom over 4.5 Å away moved by 1.0 Å, so its energy may include a change of the surface itself.", "Under the flat cluster, a slab atom over 4.5 Å away moved by 1.3 Å, so its energy may include a change of the surface itself."]}, "run_times": ["relaxations with a learned potential, and not DFT, 4 runs (123 atoms): 1 to 33 s each on one shared H100.", "search for a cluster's structures on the learned potential PET-MAD-S v1.6.0 (123 atoms): 974 s on 8 vCPUs (AMD EPYC).", "search for a cluster's structures on the learned potential PET-OMat-S v1.0.0 (123 atoms): 722 s on 8 vCPUs (Intel Xeon).", "r²SCAN+rVV10 points of a first look at a cluster, in the DFT code, 6 runs (123 atoms): 11 to 14 s each on one H100.", "r²SCAN+rVV10 points of a first look at a cluster (first steps chosen on PET-MAD-S v1.6.0, corrected to them), in the DFT code, 6 runs (123 atoms): 19 to 41 s each on one H100.", "r²SCAN+rVV10 points of a first look at a cluster (first steps chosen on PET-OMat-S v1.0.0, corrected to them), in the DFT code, 5 runs (123 atoms): 21 to 35 s each on one H100.", "r²SCAN+rVV10 points that relax a cluster (first steps chosen on PET-MAD-S v1.6.0, corrected to them), in the DFT code, 3 runs (123 atoms): 15 to 17 s each on one H100.", "r²SCAN+rVV10 points that relax a cluster, in the DFT code, 2 runs (123 atoms): 9 to 14 s each on one H100.", "r²SCAN+rVV10 points that relax a cluster (first steps chosen on PET-OMat-S v1.0.0, corrected to them), in the DFT code (123 atoms): 56 s on one H100.", "r²SCAN+rVV10 points that relax a cluster, with the search for lower states, in the DFT code, 2 runs (123 atoms): 25 to 30 s each on one H100.", "r²SCAN+rVV10 points that relax a cluster, with the search for lower states (first steps chosen on PET-MAD-S v1.6.0, corrected to them), in the DFT code (123 atoms): 28 s on one H100.", "PBEsol points that relax a cluster, with the search for lower states (first steps chosen on PET-MAD-S v1.6.0, corrected to them), in the DFT code (123 atoms): 36 s on one H100.", "rev-vdW-DF2 points that relax a cluster, with the search for lower states (first steps chosen on PET-MAD-S v1.6.0, corrected to them), in the DFT code (123 atoms): 48 s on one H100.", "r²SCAN+rVV10 single points of a cluster lifted off its slab, with the search for lower states, in the DFT code, 2 runs (3 atoms): 9 to 23 s each on one H100.", "PBEsol points that relax a cluster, with the search for lower states, in the DFT code (123 atoms): 34 s on one H100.", "rev-vdW-DF2 points that relax a cluster, with the search for lower states, in the DFT code (123 atoms): 40 s on one H100."]}